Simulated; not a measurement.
{"formula": "K2EuP2S7", "space_group": "C2", "property": "orbital make-up of the electronic states", "method": {"name": "r²SCAN+rVV10, with Löwdin's projections of the states", "program": "our DFT code", "known_error": "In our tests on 61 crystals, our DFT code and VASP agreed within 0.05 eV on a centre and 1 point on a share nine times in ten, but another choice of orbitals often changes a share by 10 to 60% of itself, and typically moves a centre by 0.1 eV, or by 0.3 for an early metal's d and 0.7 for a metal's p."}, "notes": ["Our DFT code projects the states on free atoms' orbitals, made orthogonal by Löwdin's method, and our own script averages over energy, so counts and shares are approximate.", "A shell's centre is the mean energy of the middle 80% of its filled states, over all its element's atoms, and its marks are the means around their 10% and 90% points. Its count includes its share of the bonds, so a formally empty shell has one too.", "Energies are from the Fermi level, and states are counted down to −12 eV, or −17 for K 3p, Eu 5d, P 3p and S 3p. A shell may have gaps between its marks, so its centre is a mean and needn't be a level. Weight in a distant band can pull a mark far out, and the centre too.", "Densities of states are of both spins, and are converged to about 5%, except beside narrow peaks and in dips. Those at the Fermi level are averaged over about 0.1 eV, so beside a steep edge they take in its tail.", "The empty d shell of K isn't projected on, though those of Ca, Sr and Ba are. So the other atoms' figures take in part of that weight, and can read up to about a fifth higher than they would beside one of those three.", "The rest of the states lies in shells that aren't named, such as most elements' outer s, or in no orbital, as between the atoms. Most metals' empty p shells aren't projected on, so their neighbours' counts and shares take in part of that weight.", "The d shell of Eu is wide enough to take in part of the neighbours' states, so its weight in the filled states and at the Fermi level can be too high.", "These states are calculated without spin–orbit coupling, which would split Eu 4f.", "The remaining notes are on the crystal's structure and ground state.", "r²SCAN can make the volume of a compound of divalent Eu 5% too small."], "caution": "The crystal's structure or ground state is in some doubt; see the notes after the results.", "structure": {"cell": {"a": 22.533, "b": 6.652, "c": 8.557, "beta": 77.36}, "sites": [["K", "4c", 0.0296, 0.0137, 0.2256], ["K", "4c", 0.1961, 0, 0.641], ["Eu", "4c", 0.1553, 0.5012, 0.0532], ["P", "4c", 0.0309, 0.5143, 0.8797], ["P", "4c", 0.2001, 0.0406, 0.2329], ["S", "4c", 0.0222, 0.5119, 0.2794], ["S", "4c", 0.0817, 0.263, 0.8821], ["S", "4c", 0.0821, 0.7641, 0.8855], ["S", "4c", 0.15, 0.7902, 0.3085], ["S", "4c", 0.1539, 0.2795, 0.3475], ["S", "4c", 0.2169, 0.5129, 0.713], ["S", "4c", 0.2131, 0.0923, 0.9911]], "relaxed_in": "r²SCAN+rVV10", "starting_structure": "a guess, made by putting other elements into another crystal's structure, and relaxing or resizing it with learned potentials"}, "values": {"filled_shells": {"K 3p": {"electrons_per_atom": 6.0, "centre_eV": -13.08, "lower_mark_eV": -13.2, "upper_mark_eV": -12.7}, "Eu 5d": {"electrons_per_atom": 1.7, "centre_eV": null, "lower_mark_eV": null, "upper_mark_eV": -0.9}, "Eu 4f": {"electrons_per_atom": 6.5, "centre_eV": -0.88, "lower_mark_eV": -1.4, "upper_mark_eV": -0.4}, "P 3p": {"electrons_per_atom": 2.9, "centre_eV": null, "lower_mark_eV": null, "upper_mark_eV": -3.5}, "S 3p": {"electrons_per_atom": 4.6, "centre_eV": -2.17, "lower_mark_eV": -5.5, "upper_mark_eV": -0.5}}, "states_at_the_fermi_level_per_eV_per_atom": 0.34, "mean_states_per_eV_per_atom_in_ranges_from_the_fermi_level": {"−1.5 to 0 eV": 1.08, "−0.3 to 0 eV": 0.4, "0 to 0.3 eV": 0.27, "0 to 1.5 eV": 0.054}, "shares_at_the_fermi_level_percent": {"Eu 4f": 51, "S 3p": 46, "Eu 5d": 1, "the rest": 1}, "states_at_the_fermi_level_per_eV_per_atom_of_its_element": {"Eu 5d": 0.05, "Eu 4f": 2.08, "P 3p": 0.005, "S 3p": 0.27}}, "ground_state": {"method": "r²SCAN+rVV10", "program": "our DFT code", "energy_above_hull_meV_per_atom": 13, "magnetic_order": "ferromagnetic", "kind_of_order_is_decided_in_this_method": false}, "notes_on_the_results": {"notes": ["Part of Eu 5d lies far down, among the s bands, which pull its lower mark down to −13.2 eV, and can pull its centre too, which comes out at −4.16 eV, so neither is given as a value.", "Part of P 3p lies far down, among the s bands, which pull its lower mark down to −12.8 eV, and can pull its centre too, which comes out at −7.35 eV, so neither is given as a value.", "Within 1.5 eV of the Fermi level the density of states, per eV and atom and averaged over about 0.1 eV, is highest (1.45) at −0.95 eV. It stays above half of that from −2.48 to −0.28 eV, which reaches beyond those 1.5 eV. Within 1.5 eV of the Fermi level it is lowest (0.000) at the upper end of that range.", "The remaining notes are on the crystal's structure and ground state.", "The crystal's relaxation moved far from the starting structure.", "The magnetic order is undecided, since the lowest states are too close to rank with confidence.", "The ground state's Fermi level lies about 0.3 eV below a gap of about 2.5 eV, with 2 holes between them for every 24 atoms. r²SCAN puts europium's filled 4f states too high, which often closes a gap, and then makes its magnetic order unreliable. In that functional the crystal's electrons nearly fill whole bands, so the real one may well be a semiconductor.", "r²SCAN+rVV10 can choose the wrong magnetic order in a metal."]}, "run_times": {"this_property": ["Our DFT code, r²SCAN+rVV10 single point with density of states (24 atoms, 180 k-points, 968-point k-mesh for the density of states, spin-polarised): 9.6 min on 16 vCPUs (AMD EPYC)."]}}